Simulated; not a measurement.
{"material": "P4/mmm NbIr(101) on P6₃/mmc MgMoN₂(0001)", "family": "metals on semiconductors and insulators", "design": {"substrate": "MgMoN2", "film": "NbIr", "fit": 1}, "method": "One abrupt interface between two stoichiometric slabs in vacuum, at 0 K, with the film strained to the substrate. Indices are on the axes of each space group's standard setting. Each crystal was relaxed beforehand in r²SCAN+rVV10 in VASP. The learned potential PET-MAD ranked its faces and endings, and with D3 chose the arrangement, and but for magnetic metals and some other magnets set the film's thinning and inner displacements and each slab's far face, which DFT holds as they are. r²SCAN+rVV10 in our DFT code (PAW, 480 eV, dipole correction) relaxed up to 6 Å on each side of the interface, and the same atoms of each slab alone, for up to three pairs of endings. The values are those of the pair with the highest work of separation less the cost of its two cuts, which is the potential's less what the bare slabs gain in DFT. Band edges are those of the unstrained bulk crystals in HSE06, plus any spin–orbit shift from r²SCAN in VASP, lined up by the atoms' potentials in each slab's middle, and followed to the interface along any field there.", "check_against_measurements": {"summary": "The barriers were compared with published measurements on 249 pairs, whatever face was measured and with a pair's two barriers related by its measured gap, and were 0.45 eV off for electrons and 0.53 for holes (root mean square), with the largest misses on wide gaps. Their differences between two substrates under one metal beat predicting none, though for electrons only narrowly without the gaps of over 5 eV, but those between two metals on one substrate didn't: they were 0.44 eV off against 0.38, though 70% of those measured at 0.2 eV or more had the right sign. The works were compared with those of 62 pairs, mostly from liquid drops on ceramics or glass and then raised by 28% (the median by which the solid metals' calculated surface energies exceed their liquids' measured surface tensions), and were 0.76 J/m² too high on average, most of all on nitrides, SiC and diamond, and their differences were worse than predicting none (1.04 against 0.54 J/m²). The dipole is unchecked. Where two metals' barriers were calculated to differ by 0.65 eV or more, the measured difference was typically a third of that, so a ranking of metals is the calculation's, and may not hold in real contacts. The 25 electron barriers that were calculated at 0.6 eV or less, with 1.5 eV or more for holes, were 0.5 eV too low on average. About a fifth of the library was added after this comparison: most of its magnets, ordered alloys and semimetals, every crystal of over 24 atoms, and those with Pr, Nd or a noble gas. Eleven electron barriers with those metals, seven of them Cr's, were then 0.77 eV off, or 0.43 without Cr on BN, which was 2.2 eV too low. Three more were stopped unfinished.", "properties": {"electron barrier": {"bar": "missed, with an error in a change of substrate of 0.63 eV, against a bar of 0.40 and 1.31 for predicting no change", "least_change_taken_as_resolved": "0.65 eV"}, "hole barrier": {"bar": "missed, with an error in a change of substrate of 0.80 eV, against a bar of 0.40 and 1.71 for predicting no change", "least_change_taken_as_resolved": "0.8 eV"}}, "failed": {"a barrier's change between two metals on one substrate": "an error of 0.44 eV, against a bar of 0.40 and 0.38 for predicting no change", "work of separation": "an error in a change of 1.04 J/m², against a bar of 0.45 and 0.54 for predicting no change"}}, "known_limit": "Against measurements of liquid metals on crystals with a gap, this method's works of separation did worse than predicting no change. They are those of ideal, clean faces, and can be many times the measured ones, above all on diamond, SiC and nitrides.", "warnings": ["Nothing tests how far the two crystals would react in time, or whether this interface could be grown. Other faces, endings or oxygen contents can give very different values."], "caution": "Some of these results are doubtful; see the notes after them.", "substrate": {"formula": "MgMoN2", "space_group": "P6_3/mmc", "lattice_lengths_A": [2.906, 2.906, 10.504], "face": "(0001)", "cells_in_the_ending": 2, "outer_planes_before_relaxing": "Mg, N₂ at 1.3 Å, Mo₂ at 2.6 Å", "on_the_relaxed_bare_face": "each element's outermost atom lies at a depth of 0.0 Å for Mg, 1.1 Å for N and 2.4 Å for Mo", "hse06_gap_eV": 1.28, "r2scan_rvv10_gap_without_spin_orbit_coupling_eV": 0.87, "spin_orbit_coupling_included": true, "bare_ionisation_energy_eV": 3.25, "bare_electron_affinity_eV": 1.97}, "film": {"formula": "NbIr", "space_group": "P4/mmm", "lattice_lengths_A": [2.853, 2.853, 3.857], "face": "(101)", "cells_in_the_ending": 1, "outer_planes_before_relaxing": "NbIr, NbIr at 2.3 Å", "on_the_relaxed_bare_face": "each element's outermost atom lies at a depth of 0.0 Å for Nb and 0.1 Å for Ir", "note": "The lattice lengths are the unstrained crystal's, and the bare levels the strained film's.", "bare_work_function_eV": 4.39}, "fit": "1 cell of NbIr(101) on 2 of MgMoN₂(0001), with [010] along [11-20], in 14.6 Å² and 52 atoms; the film is strained by +4.9% and +1.9% in the plane and −3.2% along its normal", "values": {"electron_barrier_eV": 1.48, "hole_barrier_eV": -0.2, "work_of_separation_J_per_m2": 2.67, "shortest_distance_across_A": 2.68, "interface_dipole_eV": 0.94}, "standard_errors": {"electron_barrier_eV": 0.2, "hole_barrier_eV": 0.2, "interface_dipole_eV": 0.2}, "definitions": {"electron_barrier_eV": "The substrate's conduction edge less the Fermi level.", "hole_barrier_eV": "The Fermi level less the substrate's valence edge.", "work_of_separation_J_per_m2": "The energy to part the interface into two relaxed slabs, with the film still strained.", "shortest_distance_across_A": "The shortest distance between an atom of the substrate and one of the film.", "interface_dipole_eV": "How far joining raises the film's levels against the substrate's, from where a common vacuum level puts them.", "standard_errors": "Rough allowances for tied endings, a field in a slab, charge in r²SCAN's bands or a semimetal's gap on the k-mesh. They aren't statistical, and leave out the method's own error."}, "search": ["the learned potential PET-MAD, with D3's dispersion, relaxed 32 placings, and has a work of separation of 3.17 J/m² for this one", "MgMoN₂(0001) is made neutral by a partly filled outer plane, and ends, before relaxing and in 2 cells of its face, in Mg, N₂ at 1.3 Å, Mo₂ at 2.6 Å", "NbIr ends, before relaxing and in one cell of its face, in NbIr, NbIr at 2.3 Å", "NbIr's (101) is (111) on the fcc-like axes that are often used for it"], "other_endings": [], "bonding": "shortest distance across 2.68 Å (Ir–Mg, the film's atom first); contacts within 1.17 times their covalent radii and 0.7 Å of both atoms' shortest: Ir–Mg 13.7 per nm² at 2.68 Å, Nb–Mg 13.7 per nm² at 3.02–3.32 Å", "structure": {"cell_A": [[2.906, 0.0, 0.0], [0.0, 5.034, 0.0], [0.0, 0.0, 53.76]], "symbols": "Mg N N Mo Mo N N Mg Mg N N Mo Mo N N Mg Mg N N Mo Mo N N Mg Mg N N Mo Mo N N Mg Mg N N Mo Mo N N Mg Nb Ir Nb Ir Nb Ir Nb Ir Nb Ir Nb Ir", "substrate_atoms": 40, "positions_from_the_learned_potential_A": [[0.0, 0.04, 7.27], [1.46, 4.21, 8.45], [0.0, 1.66, 8.51], [1.45, 0.85, 9.76], [0.0, 3.34, 9.69], [1.45, 4.18, 11.0], [0.0, 1.69, 11.04], [0.0, 5.03, 12.33], [1.45, 2.52, 12.33], [1.45, 0.84, 13.67], [0.0, 3.36, 13.67], [1.45, 4.19, 14.97], [0.0, 1.68, 14.97], [1.45, 0.84, 16.26], [0.0, 3.36, 16.26], [0.0, 0.0, 17.59], [1.45, 2.52, 17.59], [1.45, 4.19, 18.93], [0.0, 1.68, 18.93], [1.45, 0.84, 20.22], [0.0, 3.36, 20.22], [1.45, 4.19, 21.51], [0.0, 1.68, 21.51], [0.0, 0.0, 22.84], [1.45, 2.52, 22.84], [1.45, 0.84, 24.18], [0.0, 3.36, 24.18], [1.45, 4.19, 25.47], [0.0, 1.68, 25.47], [1.45, 0.84, 26.76], [0.0, 3.36, 26.76], [2.9, 0.0, 28.1], [1.45, 2.52, 28.1], [1.45, 4.21, 29.41], [2.9, 1.67, 29.42], [1.45, 0.83, 30.73], [2.9, 3.37, 30.7], [1.45, 4.19, 31.96], [2.9, 1.7, 31.94], [1.45, 2.49, 33.2], [1.44, 0.84, 46.49], [2.9, 3.36, 46.39], [1.44, 3.14, 44.21], [2.89, 0.56, 44.32], [1.44, 1.31, 42.01], [2.89, 3.83, 42.01], [1.44, 4.57, 39.79], [2.89, 2.05, 39.79], [1.45, 2.74, 37.6], [2.9, 0.24, 37.51], [1.45, 4.81, 35.33], [2.9, 2.24, 35.4]], "relaxed_positions_A": [[0.0, 0.04, 7.27], [1.46, 4.21, 8.45], [0.0, 1.66, 8.51], [1.45, 0.85, 9.76], [0.0, 3.34, 9.69], [1.45, 4.18, 11.0], [0.0, 1.69, 11.04], [0.0, 5.03, 12.33], [1.45, 2.52, 12.33], [1.45, 0.84, 13.67], [0.0, 3.36, 13.67], [1.45, 4.19, 14.97], [0.0, 1.68, 14.97], [1.45, 0.84, 16.26], [0.0, 3.36, 16.26], [0.0, 0.0, 17.59], [1.45, 2.52, 17.59], [1.45, 4.19, 18.93], [0.0, 1.68, 18.93], [1.45, 0.84, 20.22], [0.0, 3.36, 20.22], [1.45, 4.19, 21.51], [0.0, 1.68, 21.51], [0.0, 0.0, 22.84], [1.45, 2.52, 22.84], [1.45, 0.84, 24.18], [0.0, 3.36, 24.18], [1.45, 4.19, 25.47], [0.0, 1.68, 25.47], [1.45, 0.84, 26.76], [0.0, 3.36, 26.76], [2.91, 0.01, 28.12], [1.45, 2.52, 28.13], [1.45, 4.22, 29.44], [2.91, 1.69, 29.44], [1.45, 0.84, 30.74], [2.91, 3.39, 30.72], [1.45, 4.21, 32.0], [2.91, 1.7, 31.94], [1.45, 2.47, 33.15], [1.45, 0.44, 46.39], [2.91, 2.95, 46.3], [1.46, 2.73, 44.11], [2.91, 0.15, 44.22], [1.45, 0.91, 41.91], [2.91, 3.43, 41.91], [1.45, 4.16, 39.69], [2.91, 1.65, 39.69], [1.45, 2.4, 37.56], [2.91, -0.1, 37.32], [1.45, 4.8, 35.07], [2.9, 2.22, 35.39]], "largest_force_eV_per_A": 0.07}, "notes_on_the_results": {"warnings": ["Alone, the slab of MgMoN₂ has states deep in its gap, as a face that isn't fully reconstructed does. Its bare levels, the dipole and the work may therefore be far from a real surface's, and so may the line-up where the crystals hardly bond.", "The Fermi level has reached r²SCAN's own valence band, whose carriers hold it back, so the barriers are less sure. The edges are read just behind the relaxed atoms.", "A negative barrier's size isn't reliable, since the edges were corrected after the charge had settled, and the k-mesh misses the band's extremum. It means that there is little or no barrier, and that the other is about the gap."]}, "run_times": ["structure search with the learned potential PET-MAD and D3 (52 atoms): 108 s on 16 vCPUs (AMD EPYC).", "r²SCAN+rVV10 potentials and edges of a bulk crystal in our DFT code (8 atoms): 4 s on 16 vCPUs (AMD EPYC).", "HSE06 band edges of a bulk crystal in our DFT code (8 atoms): 5 s on 16 vCPUs (AMD EPYC).", "r²SCAN+rVV10 relaxation of a slab in our DFT code, 3 runs (12 to 52 atoms): 22 to 135 s each on 16 vCPUs (AMD EPYC).", "r²SCAN+rVV10 single point of a slab in our DFT code, 3 runs (12 to 52 atoms): 16 to 90 s each on 16 vCPUs (AMD EPYC, Intel Xeon)."]}